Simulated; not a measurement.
{"material": "P2/c MgWO₄(11-1) on P2₁/c HfO₂(11-1)", "family": "junctions of semiconductors and insulators", "design": {"substrate": "HfO2", "film": "MgWO4", "fit": 1}, "method": "One abrupt interface between two stoichiometric slabs in vacuum, at 0 K, with the film strained to the substrate. Indices are on the axes of each space group's standard setting. Each crystal was relaxed beforehand in r²SCAN+rVV10 in VASP. The learned potential PET-MAD ranked its faces and endings, and with D3 chose the arrangement, and but for magnetic metals and some other magnets set the film's thinning and inner displacements and each slab's far face, which DFT holds as they are. r²SCAN+rVV10 in our DFT code (PAW, 480 eV, dipole correction) relaxed up to 6 Å on each side of the interface, and the same atoms of each slab alone, for up to three pairs of endings. The values are those of the pair with the highest work of separation less the cost of its two cuts, which is the potential's less what the bare slabs gain in DFT. Band edges are those of the unstrained bulk crystals in HSE06, plus any spin–orbit shift from r²SCAN in VASP, lined up by the atoms' potentials in each slab's middle, and followed to the interface along any field there.", "check_against_measurements": {"summary": "The valence offsets were compared with published measurements on 103 pairs, whatever face was measured, and the conduction offsets on 40, many of them derived from measured gaps. They were 0.91 and 0.93 eV off (root mean square). Half of the valence offsets were within 0.38 eV, but 19 missed by over 1 eV, and the worst by 3.9 eV. Sorted afterwards, those with a face that is said to be made neutral by a partly filled plane, or with a warning of a field, did no better than predicting no change, and those with a gap of over 6 eV were about 1.2 eV off. The work and the dipole are unchecked. About a fifth of the library was added after this comparison: most of its magnets, ordered alloys and semimetals, every crystal of over 24 atoms, and those with Pr, Nd or a noble gas.", "properties": {"valence offset": {"bar": "missed, with a mean error in a change of 0.92 eV, against a bar of 0.35 and 1.76 for predicting no change", "least_change_taken_as_resolved": "0.95 eV"}, "conduction offset": {"bar": "missed, with a mean error in a change of 0.70 eV, against a bar of 0.35 and 1.42 for predicting no change", "least_change_taken_as_resolved": "0.95 eV"}}}, "warnings": ["Nothing tests how far the two crystals would react in time, or whether this interface could be grown. Other faces, endings or oxygen contents can give very different values."], "substrate": {"formula": "HfO2", "space_group": "P2_1/c", "lattice_lengths_A": [5.093, 5.17, 5.267], "face": "(11-1)", "cells_in_the_ending": 1, "outer_planes_before_relaxing": "O, O₂ at 0.5 Å, Hf₂O at 1.0 Å, Hf₂O at 1.4 Å", "on_the_relaxed_bare_face": "each element's outermost atom lies at a depth of 0.0 Å for O and 0.9 Å for Hf", "hse06_gap_eV": 5.67, "r2scan_rvv10_gap_without_spin_orbit_coupling_eV": 4.57, "spin_orbit_coupling_included": true, "bare_ionisation_energy_eV": 7.94, "bare_electron_affinity_eV": 2.28}, "film": {"formula": "MgWO4", "space_group": "P2/c", "lattice_lengths_A": [4.658, 5.651, 4.908], "face": "(11-1)", "cells_in_the_ending": 1, "outer_planes_before_relaxing": "O₂, O at 0.4 Å, MgWO₂ at 1.0 Å, MgW at 1.3 Å", "on_the_relaxed_bare_face": "each element's outermost atom lies at a depth of 0.0 Å for O, 0.8 Å for Mg and 1.0 Å for W", "note": "The lattice lengths are the unstrained crystal's, and the bare levels the strained film's.", "hse06_gap_eV": 4.81, "r2scan_rvv10_gap_without_spin_orbit_coupling_eV": 3.78, "spin_orbit_coupling_included": true, "bare_ionisation_energy_eV": 8.74, "bare_electron_affinity_eV": 3.92}, "fit": "1 cell of MgWO₄(11-1) on 1 of HfO₂(11-1), with [101] along [101], in 43.6 Å² and 156 atoms; the film is strained by −0.5% and −1.4% in the plane and +0.9% along its normal", "values": {"valence_offset_eV": -1.03, "conduction_offset_eV": -1.88, "work_of_separation_J_per_m2": 1.61, "shortest_distance_across_A": 1.96, "interface_dipole_eV": -0.24, "alignment": "staggered (type II), with the lower conduction edge in MgWO₄ and the higher valence edge in HfO₂"}, "standard_errors": {}, "definitions": {"valence_offset_eV": "The film's valence edge less the substrate's.", "conduction_offset_eV": "The film's conduction edge less the substrate's.", "work_of_separation_J_per_m2": "The energy to part the interface into two relaxed slabs, with the film still strained.", "shortest_distance_across_A": "The shortest distance between an atom of the substrate and one of the film.", "interface_dipole_eV": "How far joining raises the film's levels against the substrate's, from where a common vacuum level puts them."}, "search": ["the learned potential PET-MAD, with D3's dispersion, relaxed 32 placings, and has a work of separation of 1.57 J/m² for this one", "HfO₂ ends, before relaxing and in one cell of its face, in O, O₂ at 0.5 Å, Hf₂O at 1.0 Å, Hf₂O at 1.4 Å", "MgWO₄ ends, before relaxing and in one cell of its face, in O₂, O at 0.4 Å, MgWO₂ at 1.0 Å, MgW at 1.3 Å"], "other_endings": [], "bonding": "shortest distance across 1.96 Å (Mg–O, the film's atom first); contacts within 1.17 times their covalent radii and 0.7 Å of both atoms' shortest: Mg–O 2.3 per nm² at 1.96 Å, W–O 2.3 per nm² at 2.01 Å, O–Hf 6.9 per nm² at 2.16–2.42 Å", "structure": {"cell_A": [[6.701, 0.0, 0.0], [3.217, 6.506, 0.0], [0.0, 0.0, 53.76]], "symbols": "O O O Hf O Hf Hf O Hf O O O O O O Hf O Hf Hf O Hf O O O O O O Hf O Hf Hf O Hf O O O O O O Hf O Hf Hf O Hf O O O O O O Hf O Hf Hf O Hf O O O O O O Hf O Hf Hf O Hf O O O O O O Mg W O O W Mg O O O O O O Mg W O O W Mg O O O O O O Mg W O O W Mg O O O O O O Mg W O O W Mg O O O O O O Mg W O O W Mg O O O O O O Mg W O O W Mg O O O O O O Mg W O O W Mg O O O", "substrate_atoms": 72, "positions_from_the_learned_potential_A": [[4.36, 2.14, 7.43], [1.39, 1.3, 7.88], [6.09, 4.48, 7.98], [6.1, 2.25, 8.33], [5.95, 0.16, 8.38], [4.46, 5.87, 8.6], [7.86, 5.16, 8.89], [3.08, 4.29, 8.54], [2.99, 2.24, 8.86], [3.2, 0.11, 9.38], [7.71, 3.19, 9.59], [4.91, 2.4, 9.92], [4.22, 6.13, 10.56], [8.16, 5.44, 10.94], [2.74, 2.02, 11.16], [6.17, 6.36, 11.49], [5.99, 4.32, 11.64], [7.93, 3.39, 11.72], [4.69, 2.76, 11.91], [6.63, 1.84, 12.03], [9.64, 6.34, 12.19], [3.19, 4.17, 12.49], [4.45, 0.74, 12.7], [4.88, 6.46, 13.07], [7.72, 3.81, 13.74], [4.93, 3.02, 14.11], [9.41, 6.12, 14.32], [2.96, 3.93, 14.63], [2.76, 1.91, 14.77], [4.7, 1.02, 14.89], [1.47, 0.35, 15.06], [6.62, 5.97, 15.18], [6.43, 3.94, 15.32], [6.67, 1.76, 15.63], [4.45, 4.85, 15.84], [8.36, 4.06, 16.21], [4.5, 1.42, 16.88], [1.71, 0.63, 17.25], [6.19, 3.72, 17.46], [6.44, 1.54, 17.77], [9.46, 6.02, 17.91], [4.7, 5.13, 18.03], [8.17, 4.46, 18.2], [3.4, 3.57, 18.32], [3.21, 1.55, 18.46], [6.67, 5.87, 18.77], [1.23, 2.46, 18.98], [5.15, 1.66, 19.35], [4.5, 5.53, 20.02], [8.42, 4.7, 20.38], [2.99, 1.35, 20.59], [6.44, 5.65, 20.91], [6.24, 3.64, 21.18], [1.48, 2.72, 21.16], [4.95, 2.03, 21.38], [6.86, 1.16, 21.32], [3.2, 5.68, 21.62], [3.45, 3.47, 22.0], [4.71, 0.02, 22.11], [5.14, 5.98, 22.47], [7.99, 2.81, 23.18], [5.23, 2.11, 23.53], [3.03, 5.57, 23.76], [3.2, 3.13, 24.12], [3.14, 1.19, 24.8], [5.03, 0.25, 24.51], [5.0, 6.09, 24.49], [6.88, 5.28, 24.38], [6.71, 3.26, 24.7], [6.72, 1.31, 25.5], [4.78, 4.1, 24.92], [1.86, 3.53, 25.52], [7.74, 2.25, 46.31], [3.6, 2.12, 46.33], [5.97, 4.26, 46.09], [4.06, 4.12, 45.54], [2.55, 1.09, 45.31], [8.8, 4.66, 45.52], [4.4, 6.33, 45.54], [7.33, 3.6, 45.22], [5.93, 0.14, 44.96], [3.88, 0.08, 44.62], [6.06, 2.07, 44.35], [2.11, 2.2, 43.98], [4.31, 3.97, 43.49], [6.99, 4.08, 43.36], [9.3, 5.99, 43.04], [7.3, 5.92, 42.59], [5.71, 2.64, 42.57], [5.3, 6.38, 42.42], [4.35, 1.51, 42.28], [3.95, 5.24, 42.13], [2.35, 1.92, 42.02], [7.04, 1.88, 41.64], [2.58, 3.81, 41.37], [5.28, 3.92, 41.22], [7.53, 5.7, 40.54], [3.52, 5.81, 40.36], [2.55, 1.23, 40.09], [7.26, 1.17, 39.62], [2.17, 4.36, 39.6], [5.27, 1.6, 39.47], [7.5, 3.24, 39.33], [3.9, 0.48, 39.2], [5.51, 3.66, 39.18], [3.52, 3.6, 38.71], [5.77, 5.53, 38.44], [8.46, 5.65, 38.26], [0.79, 0.91, 37.6], [3.49, 1.03, 37.42], [5.73, 2.96, 37.16], [3.75, 2.89, 36.69], [5.36, 6.08, 36.67], [1.76, 3.32, 36.54], [3.99, 4.96, 36.4], [7.09, 2.2, 36.27], [8.69, 5.39, 36.24], [6.71, 5.32, 35.78], [5.74, 0.75, 35.51], [1.73, 0.86, 35.33], [3.98, 2.63, 34.67], [6.68, 2.75, 34.49], [8.92, 4.68, 34.23], [6.93, 4.62, 33.76], [5.32, 1.3, 33.74], [4.94, 5.05, 33.61], [3.96, 0.18, 33.47], [3.57, 3.92, 33.33], [1.96, 0.6, 33.31], [6.68, 0.54, 32.84], [2.22, 2.47, 32.58], [4.92, 2.59, 32.4], [7.17, 4.36, 31.74], [3.16, 4.48, 31.56], [5.42, 6.4, 31.28], [3.43, 6.34, 30.84], [1.8, 3.03, 30.81], [4.92, 0.27, 30.67], [7.15, 1.9, 30.53], [6.78, 5.65, 30.4], [5.16, 2.33, 30.39], [3.17, 2.27, 29.94], [5.41, 4.19, 29.65], [8.11, 4.31, 29.46], [3.59, 6.06, 28.79], [6.35, 6.19, 28.63], [5.32, 1.66, 28.3], [3.28, 1.6, 28.02], [5.03, 4.69, 27.88], [1.32, 1.95, 27.73], [3.64, 3.61, 27.6], [6.65, 0.79, 27.46], [8.37, 4.19, 27.36], [6.37, 3.94, 26.97], [8.57, 6.13, 26.56], [4.71, 6.06, 26.63]], "relaxed_positions_A": [[4.36, 2.14, 7.43], [1.39, 1.3, 7.88], [6.09, 4.48, 7.98], [6.1, 2.25, 8.33], [5.95, 0.16, 8.38], [4.46, 5.87, 8.6], [7.86, 5.16, 8.89], [3.08, 4.29, 8.54], [2.99, 2.24, 8.86], [3.2, 0.11, 9.38], [7.71, 3.19, 9.59], [4.91, 2.4, 9.92], [4.22, 6.13, 10.56], [8.16, 5.44, 10.94], [2.74, 2.02, 11.16], [6.17, 6.36, 11.49], [5.99, 4.32, 11.64], [7.93, 3.39, 11.72], [4.69, 2.76, 11.91], [6.63, 1.84, 12.03], [9.64, 6.34, 12.19], [3.19, 4.17, 12.49], [4.45, 0.74, 12.7], [4.88, 6.46, 13.07], [7.72, 3.81, 13.74], [4.93, 3.02, 14.11], [9.41, 6.12, 14.32], [2.96, 3.93, 14.63], [2.76, 1.91, 14.77], [4.7, 1.02, 14.89], [1.47, 0.35, 15.06], [6.62, 5.97, 15.18], [6.43, 3.94, 15.32], [6.67, 1.76, 15.63], [4.45, 4.85, 15.84], [8.36, 4.06, 16.21], [4.5, 1.42, 16.88], [1.71, 0.63, 17.25], [6.19, 3.72, 17.46], [6.44, 1.54, 17.77], [9.46, 6.02, 17.91], [4.7, 5.13, 18.03], [8.17, 4.46, 18.2], [3.4, 3.57, 18.32], [3.21, 1.55, 18.46], [6.67, 5.87, 18.77], [1.23, 2.46, 18.98], [5.15, 1.66, 19.35], [4.5, 5.53, 20.02], [8.42, 4.71, 20.39], [2.99, 1.34, 20.6], [6.45, 5.65, 20.91], [6.24, 3.64, 21.18], [1.48, 2.72, 21.15], [4.95, 2.03, 21.36], [6.86, 1.17, 21.32], [3.21, 5.68, 21.61], [3.45, 3.48, 21.99], [4.72, 0.02, 22.12], [5.15, 5.97, 22.47], [8.0, 2.8, 23.18], [5.23, 2.11, 23.52], [3.04, 5.57, 23.77], [3.2, 3.13, 24.11], [3.14, 1.19, 24.81], [5.03, 0.25, 24.49], [5.01, 6.08, 24.48], [6.88, 5.27, 24.38], [6.71, 3.26, 24.68], [6.69, 1.32, 25.51], [4.78, 4.1, 24.93], [1.87, 3.52, 25.52], [7.73, 2.25, 46.31], [3.58, 2.13, 46.33], [5.95, 4.27, 46.08], [4.05, 4.13, 45.54], [2.53, 1.09, 45.31], [8.78, 4.66, 45.52], [4.38, 6.33, 45.53], [7.31, 3.6, 45.21], [5.91, 0.14, 44.96], [3.86, 0.09, 44.61], [6.04, 2.07, 44.34], [2.09, 2.2, 43.98], [4.29, 3.98, 43.49], [6.97, 4.08, 43.35], [9.28, 5.99, 43.04], [7.28, 5.92, 42.59], [5.7, 2.64, 42.56], [5.28, 6.38, 42.42], [4.33, 1.51, 42.28], [3.93, 5.24, 42.12], [2.33, 1.92, 42.02], [7.02, 1.88, 41.64], [2.56, 3.81, 41.36], [5.26, 3.92, 41.21], [7.51, 5.7, 40.53], [3.5, 5.81, 40.35], [2.53, 1.24, 40.09], [7.24, 1.17, 39.62], [2.15, 4.36, 39.6], [5.25, 1.6, 39.47], [7.48, 3.24, 39.33], [3.88, 0.48, 39.19], [5.49, 3.67, 39.17], [3.5, 3.6, 38.71], [5.75, 5.53, 38.44], [8.44, 5.65, 38.26], [0.77, 0.91, 37.6], [3.47, 1.03, 37.42], [5.72, 2.96, 37.16], [3.73, 2.9, 36.69], [5.34, 6.08, 36.67], [1.74, 3.32, 36.53], [3.97, 4.96, 36.39], [7.07, 2.2, 36.26], [8.68, 5.39, 36.24], [6.69, 5.33, 35.77], [5.72, 0.75, 35.51], [1.71, 0.87, 35.33], [3.96, 2.64, 34.67], [6.66, 2.75, 34.49], [8.9, 4.68, 34.22], [6.92, 4.62, 33.76], [5.31, 1.3, 33.73], [4.92, 5.05, 33.6], [3.94, 0.18, 33.46], [3.55, 3.92, 33.33], [1.94, 0.6, 33.31], [6.66, 0.54, 32.84], [2.2, 2.47, 32.58], [4.9, 2.59, 32.4], [7.15, 4.36, 31.74], [3.15, 4.48, 31.56], [5.4, 6.4, 31.29], [3.41, 6.34, 30.82], [1.78, 3.03, 30.8], [4.9, 0.27, 30.67], [7.13, 1.9, 30.53], [6.76, 5.65, 30.4], [5.14, 2.33, 30.37], [3.15, 2.27, 29.93], [5.4, 4.19, 29.65], [8.1, 4.31, 29.46], [3.59, 6.06, 28.78], [6.35, 6.19, 28.63], [5.3, 1.65, 28.3], [3.26, 1.59, 27.98], [5.02, 4.7, 27.87], [1.31, 1.96, 27.73], [3.63, 3.61, 27.59], [6.63, 0.79, 27.45], [8.36, 4.18, 27.35], [6.36, 3.95, 26.98], [8.57, 6.12, 26.56], [4.71, 6.07, 26.62]], "largest_force_eV_per_A": 0.036}, "run_times": ["structure search with the learned potential PET-MAD and D3 (156 atoms): 389 s on 16 vCPUs (AMD EPYC).", "r²SCAN+rVV10 potentials and edges of a bulk crystal in our DFT code, 2 runs (12 atoms): 5 to 13 s each on 16 vCPUs (AMD EPYC).", "HSE06 band edges of a bulk crystal in our DFT code, 2 runs (12 atoms): 9 to 13 s each on 16 vCPUs (AMD EPYC).", "r²SCAN+rVV10 relaxation of a slab in our DFT code, 3 runs (72 to 156 atoms): 97 to 941 s each on 16 vCPUs (AMD EPYC).", "r²SCAN+rVV10 single point of a slab in our DFT code, 3 runs (72 to 156 atoms): 41 to 198 s each on 16 vCPUs (AMD EPYC)."]}